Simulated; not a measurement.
{"material": "I-42d CuInTe₂(103) on P6₃/mmc WS₂(0001)", "family": "junctions of semiconductors and insulators", "design": {"substrate": "WS2", "film": "CuInTe2", "fit": 1}, "method": "One abrupt interface between two stoichiometric slabs in vacuum, at 0 K, with the film strained to the substrate. Indices are on the axes of each space group's standard setting. Each crystal was relaxed beforehand in r²SCAN+rVV10 in VASP. The learned potential PET-MAD ranked its faces and endings, and with D3 chose the arrangement, and but for magnetic metals and some other magnets set the film's thinning and inner displacements and each slab's far face, which DFT holds as they are. r²SCAN+rVV10 in our DFT code (PAW, 480 eV, dipole correction) relaxed up to 6 Å on each side of the interface, and the same atoms of each slab alone, for up to three pairs of endings. The values are those of the pair with the highest work of separation less the cost of its two cuts, which is the potential's less what the bare slabs gain in DFT. Band edges are those of the unstrained bulk crystals in HSE06, plus any spin–orbit shift from r²SCAN in VASP, lined up by the atoms' potentials in each slab's middle, and followed to the interface along any field there.", "check_against_measurements": {"summary": "The valence offsets were compared with published measurements on 103 pairs, whatever face was measured, and the conduction offsets on 40, many of them derived from measured gaps. They were 0.91 and 0.93 eV off (root mean square). Half of the valence offsets were within 0.38 eV, but 19 missed by over 1 eV, and the worst by 3.9 eV. Sorted afterwards, those with a face that is said to be made neutral by a partly filled plane, or with a warning of a field, did no better than predicting no change, and those with a gap of over 6 eV were about 1.2 eV off. The work and the dipole are unchecked. About a fifth of the library was added after this comparison: most of its magnets, ordered alloys and semimetals, every crystal of over 24 atoms, and those with Pr, Nd or a noble gas.", "properties": {"valence offset": {"bar": "missed, with a mean error in a change of 0.92 eV, against a bar of 0.35 and 1.76 for predicting no change", "least_change_taken_as_resolved": "0.95 eV"}, "conduction offset": {"bar": "missed, with a mean error in a change of 0.70 eV, against a bar of 0.35 and 1.42 for predicting no change", "least_change_taken_as_resolved": "0.95 eV"}}}, "known_limit": "Our DFT code often warns that a k-mesh, which is shifted off Γ, lacks the crystal's symmetry. For 107 bulk crystals with that warning, the HSE06 gaps were within 0.1 eV of VASP's. Its effect on the slabs is untested.", "warnings": ["Nothing tests how far the two crystals would react in time, or whether this interface could be grown. Other faces, endings or oxygen contents can give very different values."], "caution": "Some of these results are doubtful; see the notes after them.", "substrate": {"formula": "WS2", "space_group": "P6_3/mmc", "lattice_lengths_A": [3.167, 3.167, 12.419], "face": "(0001)", "cells_in_the_ending": 1, "outer_planes_before_relaxing": "S, W at 1.6 Å", "on_the_relaxed_bare_face": "each element's outermost atom lies at a depth of 0.0 Å for S and 1.6 Å for W", "hse06_gap_eV": 1.5, "r2scan_rvv10_gap_without_spin_orbit_coupling_eV": 1.11, "spin_orbit_coupling_included": true, "bare_ionisation_energy_eV": 5.46, "bare_electron_affinity_eV": 3.95}, "film": {"formula": "CuInTe2", "space_group": "I-42d", "lattice_lengths_A": [6.209, 6.209, 12.407], "face": "(103)", "cells_in_the_ending": 1, "outer_planes_before_relaxing": "Cu, Te at 0.4 Å, Cu at 0.9 Å, Te at 1.4 Å", "on_the_relaxed_bare_face": "each element's outermost atom lies at a depth of 0.0 Å for Te, 1.1 Å for Cu and 2.1 Å for In", "note": "The lattice lengths are the unstrained crystal's, and the bare levels the strained film's.", "hse06_gap_eV": 0.83, "r2scan_rvv10_gap_without_spin_orbit_coupling_eV": 0.46, "spin_orbit_coupling_included": true, "bare_ionisation_energy_eV": 5.1, "bare_electron_affinity_eV": 4.27}, "fit": "1 cell of CuInTe₂(103) on 8 of WS₂(0001), with [010] along [11-20], in 69.5 Å² and 152 atoms; the film is strained by +2.0% and −1.9% in the plane and −0.3% along its normal", "values": {"valence_offset_eV": 0.6, "conduction_offset_eV": -0.07, "work_of_separation_J_per_m2": 0.23, "shortest_distance_across_A": 2.26, "interface_dipole_eV": 0.25, "alignment": "between types I and II, as the two conduction edges are nearly level"}, "standard_errors": {}, "definitions": {"valence_offset_eV": "The film's valence edge less the substrate's.", "conduction_offset_eV": "The film's conduction edge less the substrate's.", "work_of_separation_J_per_m2": "The energy to part the interface into two relaxed slabs, with the film still strained.", "shortest_distance_across_A": "The shortest distance between an atom of the substrate and one of the film.", "interface_dipole_eV": "How far joining raises the film's levels against the substrate's, from where a common vacuum level puts them."}, "search": ["the learned potential PET-MAD, with D3's dispersion, relaxed 32 placings of 2 pairs of endings, and has a work of separation of 0.29 J/m² for this one", "WS₂ ends, before relaxing and in one cell of its face, in S, W at 1.6 Å", "CuInTe₂ ends, before relaxing and in one cell of its face, in Cu, Te at 0.4 Å, Cu at 0.9 Å, Te at 1.4 Å"], "other_endings": ["in the same DFT with CuInTe₂ ending in Te, In at 0.3 Å, Te at 0.7 Å, In at 1.2 Å, which ranks 0.02 J/m² behind: valence offset +0.20 eV, conduction offset −0.48 eV, dipole −0.01 eV and work of separation 0.21 J/m², with a bare ionisation energy of 5.25 eV for CuInTe₂ and Te–S nearest across (its joined cell's furthest atom, of In, moved 0.74 Å)"], "bonding": "shortest distance across 2.26 Å (Cu–S, the film's atom first); contacts within 1.17 times their covalent radii and 0.7 Å of both atoms' shortest: Cu–S 1.4 per nm² at 2.26 Å", "structure": {"cell_A": [[-6.335, 0.0, 0.0], [3.167, -10.972, 0.0], [0.0, 0.0, 61.44]], "symbols": "S W S S W S S W S S W S S W S S W S S W S S W S S W S S W S S W S S W S S W S S W S S W S S W S S W S S W S S W S S W S S W S S W S S W S S W S S W S S W S S W S S W S S W S S W S S W S S W S Te In Te In Te Cu Te Cu Te In Te In Te Cu Te Cu Te In Te In Te Cu Te Cu Te In Te In Te Cu Te Cu Te In Te In Te Cu Te Cu Te In Te In Te Cu Te Cu Te In Te In Te Cu Te Cu", "substrate_atoms": 96, "positions_from_the_learned_potential_A": [[0.0, -7.32, 6.85], [-1.58, -6.4, 8.41], [0.0, -7.31, 9.97], [-1.58, -6.4, 13.02], [0.0, -7.31, 14.58], [-1.58, -6.4, 16.15], [0.0, -7.31, 19.23], [-1.58, -6.4, 20.79], [0.0, -7.31, 22.36], [-1.58, -6.38, 25.39], [-0.0, -7.32, 26.94], [-1.57, -6.41, 28.53], [-1.58, -4.57, 6.85], [-3.17, -3.66, 8.41], [-1.58, -4.57, 9.97], [-3.17, -3.66, 13.02], [-1.58, -4.57, 14.58], [-3.17, -3.66, 16.15], [-1.58, -4.57, 19.23], [-3.17, -3.66, 20.79], [-1.58, -4.57, 22.36], [-3.15, -3.65, 25.42], [-1.57, -4.57, 26.99], [-3.15, -3.65, 28.54], [-3.17, -1.83, 6.85], [-4.75, -0.92, 8.41], [-3.17, -1.83, 9.97], [-4.75, -0.91, 13.02], [-3.17, -1.83, 14.58], [-4.75, -0.91, 16.15], [-3.17, -1.83, 19.23], [-4.75, -0.91, 20.79], [-3.17, -1.83, 22.36], [-4.74, -0.92, 25.42], [-3.15, -1.82, 26.99], [-4.73, -0.9, 28.55], [-3.17, -7.32, 6.85], [1.58, -6.4, 8.41], [-3.17, -7.31, 9.97], [1.58, -6.4, 13.02], [-3.17, -7.31, 14.58], [1.58, -6.4, 16.15], [-3.17, -7.31, 19.23], [1.58, -6.4, 20.79], [-3.17, -7.31, 22.36], [1.6, -6.38, 25.39], [-3.15, -7.31, 26.95], [1.58, -6.43, 28.48], [-4.75, -4.57, 6.85], [-0.0, -3.66, 8.41], [-4.75, -4.57, 9.97], [0.0, -3.66, 13.02], [-4.75, -4.57, 14.58], [0.0, -3.66, 16.15], [-4.75, -4.57, 19.23], [0.0, -3.66, 20.79], [-4.75, -4.57, 22.36], [0.01, -3.65, 25.44], [-4.73, -4.57, 26.98], [0.02, -3.66, 28.58], [0.0, -1.83, 6.85], [-1.58, -0.92, 8.41], [0.0, -1.83, 9.97], [-1.58, -0.91, 13.02], [0.0, -1.83, 14.58], [-1.58, -0.91, 16.15], [0.0, -1.83, 19.23], [-1.58, -0.91, 20.79], [0.0, -1.83, 22.36], [-1.56, -0.92, 25.42], [0.02, -1.82, 27.01], [-1.57, -0.9, 28.56], [1.58, -10.06, 6.85], [-0.0, -9.14, 8.41], [1.58, -10.06, 9.97], [0.0, -9.14, 13.02], [1.58, -10.06, 14.58], [0.0, -9.14, 16.15], [1.58, -10.06, 19.23], [0.0, -9.14, 20.79], [1.58, -10.06, 22.36], [0.01, -9.15, 25.39], [1.59, -10.06, 26.97], [0.01, -9.13, 28.53], [-1.58, -10.06, 6.85], [-3.17, -9.14, 8.41], [-1.58, -10.06, 9.97], [-3.17, -9.14, 13.02], [-1.58, -10.06, 14.58], [-3.17, -9.14, 16.15], [-1.58, -10.06, 19.23], [-3.17, -9.14, 20.79], [-1.58, -10.06, 22.36], [-3.16, -9.15, 25.4], [-1.57, -10.06, 26.97], [-3.15, -9.13, 28.51], [2.34, -10.05, 54.59], [1.18, -7.94, 53.51], [-3.9, -5.47, 53.82], [-5.27, -3.47, 52.5], [-4.04, -1.07, 52.97], [-2.61, -10.12, 52.46], [-1.14, -8.02, 51.92], [-2.64, -5.9, 51.59], [-1.08, -3.96, 50.84], [-2.54, -1.52, 50.64], [2.47, -10.45, 50.19], [0.61, -8.38, 49.74], [-4.11, -6.09, 49.46], [0.63, -4.14, 48.89], [-4.31, -2.02, 48.47], [-2.54, -10.88, 48.05], [-0.93, -8.96, 47.49], [-2.53, -6.67, 47.19], [-0.74, -4.56, 46.76], [-2.54, -2.44, 46.33], [-0.93, -0.16, 46.02], [0.63, -9.21, 45.46], [2.03, -7.09, 45.04], [0.63, -4.98, 44.62], [-4.1, -3.05, 44.06], [-5.7, -0.77, 43.76], [-0.74, -9.62, 43.33], [-2.54, -7.51, 42.9], [-0.93, -5.22, 42.59], [-2.54, -3.3, 42.03], [-1.14, -1.18, 41.61], [0.63, -10.04, 41.19], [2.24, -8.12, 40.63], [0.63, -5.84, 40.33], [-3.9, -3.72, 39.9], [-5.7, -1.6, 39.46], [-0.93, -10.29, 39.16], [-2.54, -8.37, 38.6], [-1.14, -6.25, 38.18], [-2.54, -4.14, 37.76], [-0.93, -2.22, 37.2], [0.63, -10.9, 36.9], [2.43, -8.79, 36.47], [0.62, -6.67, 36.01], [-4.12, -4.36, 35.8], [0.64, -2.44, 35.13], [-4.32, -0.29, 34.72], [-2.77, -9.24, 34.18], [-1.04, -7.28, 33.84], [-2.57, -4.92, 33.53], [-0.66, -2.9, 32.93], [-2.05, -0.49, 33.1], [2.38, -9.43, 31.91], [1.05, -7.38, 32.43], [-4.11, -5.44, 31.36], [0.39, -3.8, 30.81]], "relaxed_positions_A": [[0.0, -7.32, 6.85], [-1.58, -6.4, 8.41], [0.0, -7.31, 9.97], [-1.58, -6.4, 13.02], [0.0, -7.31, 14.58], [-1.58, -6.4, 16.15], [0.0, -7.31, 19.23], [-1.58, -6.4, 20.79], [0.0, -7.31, 22.36], [-1.58, -6.38, 25.41], [0.0, -7.32, 26.95], [-1.57, -6.42, 28.55], [-1.58, -4.57, 6.85], [-3.17, -3.66, 8.41], [-1.58, -4.57, 9.97], [-3.17, -3.66, 13.02], [-1.58, -4.57, 14.58], [-3.17, -3.66, 16.15], [-1.58, -4.57, 19.23], [-3.17, -3.66, 20.79], [-1.58, -4.57, 22.36], [-3.15, -3.65, 25.44], [-1.57, -4.57, 27.01], [-3.15, -3.65, 28.56], [-3.17, -1.83, 6.85], [-4.75, -0.92, 8.41], [-3.17, -1.83, 9.97], [-4.75, -0.91, 13.02], [-3.17, -1.83, 14.58], [-4.75, -0.91, 16.15], [-3.17, -1.83, 19.23], [-4.75, -0.91, 20.79], [-3.17, -1.83, 22.36], [-4.74, -0.92, 25.44], [-3.15, -1.82, 27.0], [-4.73, -0.9, 28.57], [-3.17, -7.32, 6.85], [1.58, -6.4, 8.41], [-3.17, -7.31, 9.97], [1.58, -6.4, 13.02], [-3.17, -7.31, 14.58], [1.58, -6.4, 16.15], [-3.17, -7.31, 19.23], [1.58, -6.4, 20.79], [-3.17, -7.31, 22.36], [1.59, -6.39, 25.4], [-3.16, -7.31, 26.96], [1.58, -6.43, 28.5], [-4.75, -4.57, 6.85], [-0.0, -3.66, 8.41], [-4.75, -4.57, 9.97], [0.0, -3.66, 13.02], [-4.75, -4.57, 14.58], [0.0, -3.66, 16.15], [-4.75, -4.57, 19.23], [0.0, -3.66, 20.79], [-4.75, -4.57, 22.36], [0.01, -3.65, 25.46], [-4.73, -4.57, 27.0], [0.03, -3.66, 28.6], [0.0, -1.83, 6.85], [-1.58, -0.92, 8.41], [0.0, -1.83, 9.97], [-1.58, -0.91, 13.02], [0.0, -1.83, 14.58], [-1.58, -0.91, 16.15], [0.0, -1.83, 19.23], [-1.58, -0.91, 20.79], [0.0, -1.83, 22.36], [-1.56, -0.92, 25.44], [0.01, -1.82, 27.02], [-1.58, -0.9, 28.57], [1.58, -10.06, 6.85], [-0.0, -9.14, 8.41], [1.58, -10.06, 9.97], [0.0, -9.14, 13.02], [1.58, -10.06, 14.58], [0.0, -9.14, 16.15], [1.58, -10.06, 19.23], [0.0, -9.14, 20.79], [1.58, -10.06, 22.36], [0.01, -9.16, 25.41], [1.6, -10.05, 26.99], [0.01, -9.13, 28.54], [-1.58, -10.06, 6.85], [-3.17, -9.14, 8.41], [-1.58, -10.06, 9.97], [-3.17, -9.14, 13.02], [-1.58, -10.06, 14.58], [-3.17, -9.14, 16.15], [-1.58, -10.06, 19.23], [-3.17, -9.14, 20.79], [-1.58, -10.06, 22.36], [-3.16, -9.15, 25.41], [-1.57, -10.06, 26.98], [-3.15, -9.13, 28.53], [2.33, -10.04, 54.61], [1.17, -7.94, 53.52], [-3.91, -5.46, 53.83], [-5.28, -3.47, 52.52], [-4.05, -1.06, 52.99], [-2.62, -10.12, 52.47], [-1.14, -8.01, 51.93], [-2.65, -5.9, 51.61], [-1.09, -3.96, 50.86], [-2.55, -1.52, 50.66], [2.46, -10.44, 50.21], [0.61, -8.37, 49.75], [-4.12, -6.09, 49.47], [0.62, -4.13, 48.91], [-4.31, -2.02, 48.49], [-2.55, -10.88, 48.07], [-0.94, -8.95, 47.51], [-2.54, -6.67, 47.2], [-0.74, -4.55, 46.77], [-2.54, -2.44, 46.34], [-0.94, -0.15, 46.04], [0.62, -9.2, 45.48], [2.02, -7.09, 45.06], [0.62, -4.97, 44.64], [-4.1, -3.05, 44.08], [-5.71, -0.77, 43.77], [-0.74, -9.62, 43.34], [-2.54, -7.5, 42.91], [-0.94, -5.22, 42.61], [-2.54, -3.3, 42.05], [-1.15, -1.18, 41.63], [0.62, -10.04, 41.21], [2.23, -8.12, 40.65], [0.63, -5.83, 40.34], [-3.91, -3.71, 39.91], [-5.71, -1.6, 39.48], [-0.94, -10.28, 39.17], [-2.54, -8.36, 38.62], [-1.15, -6.25, 38.2], [-2.55, -4.13, 37.78], [-0.94, -2.21, 37.22], [0.63, -10.9, 36.91], [2.42, -8.78, 36.48], [0.61, -6.68, 36.03], [-4.14, -4.36, 35.82], [0.63, -2.44, 35.15], [-4.34, -0.3, 34.74], [-2.72, -9.21, 34.23], [-1.02, -7.27, 33.82], [-2.57, -4.91, 33.58], [-0.67, -2.9, 32.94], [-2.11, -0.51, 33.08], [2.41, -9.44, 31.99], [1.06, -7.39, 32.42], [-4.1, -5.43, 31.39], [0.4, -3.82, 30.83]], "largest_force_eV_per_A": 0.038}, "notes_on_the_results": {"warnings": ["Alone, the slab of CuInTe₂ has rearranged, moving an atom of Cu by 1.5 Å. Its bare levels are that slab's, and the work is measured against it."]}, "run_times": ["structure search with the learned potential PET-MAD and D3 (152 atoms): 305 s on 16 vCPUs (AMD EPYC).", "r²SCAN+rVV10 potentials and edges of a bulk crystal in our DFT code, 2 runs (6 to 8 atoms): 7 s each on 16 vCPUs (AMD EPYC).", "HSE06 band edges of a bulk crystal in our DFT code, 2 runs (6 to 8 atoms): 10 to 14 s each on 16 vCPUs (AMD EPYC).", "r²SCAN+rVV10 relaxation of a slab in our DFT code, 5 runs (56 to 152 atoms): 62 to 776 s each on 16 vCPUs (AMD EPYC).", "r²SCAN+rVV10 single point of a slab in our DFT code, 5 runs (56 to 152 atoms): 49 to 396 s each on 16 vCPUs (AMD EPYC, Intel Xeon)."]}